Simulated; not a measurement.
{"formula": "La6Pt13In4", "space_group": "Im-3m", "property": "plasma frequency and Fermi velocity", "method": {"name": "r²SCAN", "program": "The DFT code and BoltzTraP2 26.3.1", "known_error": "In our tests on 28 metals, its plasma frequencies missed the measured ones by 13% in the median and were mostly too high, most of all in the magnets Fe and FeSn, at 1.7 and 2.6 times the measured."}, "notes": ["BoltzTraP2 interpolated the bands from 56 irreducible k-points. The sums over the Fermi surface are at 300 K, without spin–orbit coupling. The plasma frequency is Drude's, unscreened. All electrons are taken to have one mean free path λ, which isn't calculated. Correlations that make electrons heavier are left out."], "values": {"plasma_frequency_eV": 2.08, "rms_fermi_velocity_1e5_m_per_s": 2.78, "resistivity_times_mean_free_path_1e-16_ohm_m2": 35.0}, "structure": {"cell": {"a": 9.935}, "sites": [["La", "12e", 0.303, 0, 0], ["Pt", "2a", 0, 0, 0], ["Pt", "24h", 0, 0.3275, 0.3275], ["In", "8c", 0.25, 0.25, 0.25]], "relaxed_in": "r²SCAN", "starting_structure": "a guess, made by putting other elements into a known structure and scaling its cell"}, "ground_state": {"method": "r²SCAN", "program": "dft", "energy_above_hull_meV_per_atom": 22, "magnetic_order": "none"}, "notes_on_the_results": {"notes": ["On their own k-mesh, these sums have 0.46 states per eV and atom at the Fermi level."]}, "run_times": {"this_property": ["r²SCAN single point with band energies, 5 runs (23 atoms, 5×5×5 k-mesh): from 15 s (bands at 16 k-points) to 3.2 min (bands at 320 k-points) on 16 vCPUs (Intel Xeon), summing to 7.5 min.", "BoltzTraP2, band interpolation and Boltzmann transport, 3 runs (23 atoms): from 2 s (12 bands, 29 irreducible k-points) to 3 s (12 bands, 16 irreducible k-points) on 4 vCPUs (AMD EPYC), summing to 7 s.", "Together these used 2.0 vCPU-hours."]}}